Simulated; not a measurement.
{"material": "P31c Si₃N₄(10-10) on P3₁21 GeO₂(10-10)", "family": "junctions of semiconductors and insulators", "design": {"substrate": "GeO2 P3_121", "film": "Si3N4 P31c", "fit": 1}, "method": "One abrupt interface between two stoichiometric slabs in vacuum, at 0 K, with the film strained to the substrate. Indices are on the axes of each space group's standard setting. Each crystal was relaxed beforehand in r²SCAN+rVV10 in VASP. The learned potential PET-MAD ranked its faces and endings, and with D3 chose the arrangement, and but for magnetic metals and some other magnets set the film's thinning and inner displacements and each slab's far face, which DFT holds as they are. r²SCAN+rVV10 in our DFT code (PAW, 480 eV, dipole correction) relaxed up to 6 Å on each side of the interface, and the same atoms of each slab alone, for up to three pairs of endings. The values are those of the pair whose joined cell has the lowest energy in that DFT, once their unlike far faces are allowed for. The joined cells have the same atoms, and what one far face costs more than another is taken from single points of the same method, on slabs as wide as one repeat of the ending, which have those far faces, as the potential relaxed them, under the same top. Band edges are those of the unstrained bulk crystals in HSE06, plus any spin–orbit shift, lined up by the atoms' potentials in each slab's middle, and followed to the interface along any field there. The spin–orbit shifts of GeO₂ are from r²SCAN in VASP.", "check_against_measurements": {"summary": "The valence offsets were compared with published measurements on 103 pairs, whatever face was measured, and the conduction offsets on 40, many of them derived from measured gaps. They were 0.91 and 0.93 eV off (root mean square). Half of the valence offsets were within 0.38 eV, but 19 missed by over 1 eV, and the worst by 3.9 eV. Sorted afterwards, those with a face that is said to be made neutral by a partly filled plane, or with a warning of a field, did no better than predicting no change, and those with a gap of over 6 eV were about 1.2 eV off. The work and the dipole are unchecked. About a fifth of the library was added after this comparison: most of its magnets, ordered alloys and semimetals, every crystal of over 24 atoms, and those with Pr, Nd or a noble gas.", "properties": {"valence offset": {"bar": "missed, with a mean error in a change of 0.92 eV, against a bar of 0.35 and 1.76 for predicting no change", "least_change_taken_as_resolved": "0.95 eV"}, "conduction offset": {"bar": "missed, with a mean error in a change of 0.70 eV, against a bar of 0.35 and 1.42 for predicting no change", "least_change_taken_as_resolved": "0.95 eV"}}}, "warnings": ["Only those faces of Si₃N₄ that have small cells were tried, so it may have one of lower energy.", "Nothing tests how far the two crystals would react in time, or whether this interface could be grown. Other faces, endings or oxygen contents can give very different values."], "caution": "Some of these results are doubtful; see the notes after them.", "substrate": {"formula": "GeO2", "space_group": "P3_121", "lattice_lengths_A": [4.927, 4.927, 5.651], "face": "(10-10)", "cells_in_the_ending": 1, "outer_planes_before_relaxing": "O, Ge at 0.4 Å, O at 0.7 Å, O at 1.7 Å", "on_the_relaxed_bare_face": "each element's outermost atom lies at a depth of 0.0 Å for O and 0.9 Å for Ge", "hse06_gap_eV": 5.43, "r2scan_rvv10_gap_without_spin_orbit_coupling_eV": 4.14, "spin_orbit_coupling_included": true, "bare_ionisation_energy_eV": 9.7, "bare_electron_affinity_eV": 4.27}, "film": {"formula": "Si3N4", "space_group": "P31c", "lattice_lengths_A": [7.744, 7.744, 5.614], "face": "(10-10)", "cells_in_the_ending": 1, "outer_planes_before_relaxing": "Si, SiN at 0.7 Å, N₄ at 1.2 Å, Si at 1.7 Å (the cut goes through a plane of Si₂, and leaves it partly filled, with Si)", "on_the_relaxed_bare_face": "each element's outermost atom lies at a depth of 0.0 Å for Si and 0.1 Å for N", "note": "The lattice lengths are the unstrained crystal's, and the bare levels the strained film's.", "hse06_gap_eV": 6.14, "r2scan_rvv10_gap_without_spin_orbit_coupling_eV": 5.31, "spin_orbit_coupling_included": false, "bare_ionisation_energy_eV": 6.54, "bare_electron_affinity_eV": 0.39}, "fit": "2 cells of Si₃N₄(10-10) on 3 of GeO₂(10-10), in 83.5 Å² and 303 atoms; the film is strained by +0.7% and −4.6% in the plane and +1.4% along its normal", "values": {"valence_offset_eV": 1.98, "conduction_offset_eV": 2.69, "work_of_separation_J_per_m2": 2.46, "shortest_distance_across_A": 1.62, "interface_dipole_eV": -1.19, "alignment": "staggered (type II), with the lower conduction edge in GeO₂ and the higher valence edge in Si₃N₄"}, "standard_errors": {}, "definitions": {"valence_offset_eV": "The film's valence edge less the substrate's.", "conduction_offset_eV": "The film's conduction edge less the substrate's.", "work_of_separation_J_per_m2": "The energy to part the interface into two relaxed slabs, with the film still strained.", "shortest_distance_across_A": "The shortest distance between an atom of the substrate and one of the film.", "interface_dipole_eV": "How far joining raises the film's levels against the substrate's, from where a common vacuum level puts them."}, "search": ["the learned potential PET-MAD, with D3's dispersion, relaxed 128 placings of 4 pairs of endings, and has a work of separation of 2.54 J/m² for this one", "GeO₂ ends, before relaxing and in one cell of its face, in O, Ge at 0.4 Å, O at 0.7 Å, O at 1.7 Å", "Si₃N₄ ends, before relaxing and in one cell of its face, in Si, SiN at 0.7 Å, N₄ at 1.2 Å, Si at 1.7 Å (the cut goes through a plane of Si₂, and leaves it partly filled, with Si)"], "other_endings": null, "bonding": "shortest distance across 1.62 Å (Si–O, the film's atom first); contacts within 1.17 times their covalent radii and 0.7 Å of both atoms' shortest: Si–O 4.8 per nm² at 1.62–1.75 Å, N–Ge 4.8 per nm² at 1.79–1.89 Å", "structure": {"cell_A": [[0.0, 5.651, 0.0], [-14.782, 0.0, 0.0], [0.0, 0.0, 53.76]], "symbols": "O O Ge Ge O O O Ge O O O Ge Ge O O O Ge O O O Ge Ge O O O Ge O O O Ge Ge O O O Ge O O O Ge Ge O O O Ge O O O Ge Ge O O O Ge O O O Ge Ge O O O Ge O O O Ge Ge O O O Ge O O O Ge Ge O O O Ge O O O Ge Ge O O O Ge O O O Ge Ge O O O Ge O O O Ge Ge O O O Ge O O O Ge Ge O O O Ge O O O Ge Ge O O O Ge O O O Ge Ge O O O Ge O Si Si N N N N N Si Si Si Si N N N N N N Si Si Si Si N N N N N Si Si Si Si N N N N N Si Si Si Si N N N N N N Si Si Si Si N N N N N Si Si Si Si N N N N N Si Si Si Si N N N N N N Si Si Si Si N N N N N Si Si Si Si N N N N N Si Si Si Si N N N N N N Si Si Si Si N N N N N Si Si Si Si N N N N N Si Si Si Si N N N N N N Si Si Si Si N N N N N Si Si Si Si N N N N N Si Si Si Si N N N N N N Si Si Si Si N N N N N Si Si", "substrate_atoms": 135, "positions_from_the_learned_potential_A": [[-8.57, 1.76, 6.6], [-7.98, 4.44, 7.0], [-6.49, 4.08, 7.74], [-8.73, 0.38, 7.48], [-5.45, 5.41, 7.85], [-6.06, 2.59, 8.43], [-8.03, 0.46, 9.16], [-7.14, 1.86, 9.65], [-8.13, 3.27, 10.01], [-6.1, 1.38, 10.96], [-5.48, 4.26, 11.32], [-8.76, 3.77, 11.57], [-6.29, 0.0, 12.02], [-7.95, 5.16, 12.25], [-8.56, 2.37, 12.6], [-5.66, 0.49, 13.57], [-9.59, 1.88, 13.92], [-5.66, 3.28, 14.27], [-8.56, 1.4, 15.24], [-7.95, 4.26, 15.59], [-6.29, 3.77, 15.83], [-8.75, 0.0, 16.28], [-5.49, 5.16, 16.52], [-6.1, 2.37, 16.87], [-8.13, 0.49, 17.84], [-7.13, 1.88, 18.19], [-8.13, 3.28, 18.54], [-6.1, 1.4, 19.51], [-5.49, 4.26, 19.86], [-8.75, 3.77, 20.09], [-6.29, 0.0, 20.55], [-7.95, 5.16, 20.78], [-8.56, 2.37, 21.14], [-5.56, 0.41, 22.08], [-9.65, 1.99, 22.4], [-5.71, 2.87, 23.21], [-8.69, 1.54, 23.79], [-7.87, 4.37, 23.87], [-6.31, 3.84, 24.5], [-8.77, 5.65, 24.59], [-5.47, 5.29, 24.92], [-6.69, 3.19, 26.11], [-8.42, 0.23, 26.27], [-9.45, 1.02, 27.42], [-10.23, 2.45, 26.7], [-3.64, 1.76, 6.6], [-3.05, 4.44, 7.0], [-1.57, 4.08, 7.74], [-3.81, 0.38, 7.48], [-0.53, 5.41, 7.85], [-1.14, 2.59, 8.43], [-3.1, 0.46, 9.16], [-2.22, 1.86, 9.65], [-3.2, 3.27, 10.01], [-1.17, 1.38, 10.96], [-0.55, 4.26, 11.32], [-3.83, 3.77, 11.57], [-1.36, 0.0, 12.02], [-3.02, 5.16, 12.25], [-3.63, 2.37, 12.6], [-0.74, 0.49, 13.57], [-4.66, 1.88, 13.92], [-0.74, 3.28, 14.27], [-3.63, 1.4, 15.24], [-3.02, 4.26, 15.59], [-1.36, 3.77, 15.83], [-3.83, 0.0, 16.28], [-0.56, 5.16, 16.52], [-1.17, 2.37, 16.87], [-3.2, 0.49, 17.84], [-2.2, 1.88, 18.19], [-3.2, 3.28, 18.54], [-1.17, 1.4, 19.51], [-0.56, 4.26, 19.86], [-3.83, 3.77, 20.09], [-1.36, 0.0, 20.55], [-3.02, 5.16, 20.78], [-3.63, 2.37, 21.14], [-0.66, 0.48, 22.09], [-4.53, 1.76, 22.53], [-0.88, 3.21, 23.13], [-3.36, 1.2, 23.69], [-3.1, 4.13, 24.22], [-1.55, 3.56, 24.77], [-3.75, 0.02, 24.98], [-0.29, 4.78, 25.38], [-1.48, 2.32, 26.05], [-2.5, 5.33, 26.24], [-2.24, 1.12, 27.2], [-4.31, 1.38, 26.26], [-13.5, 1.76, 6.6], [-12.9, 4.44, 7.0], [-11.42, 4.08, 7.74], [-13.66, 0.38, 7.48], [-10.38, 5.41, 7.85], [-10.99, 2.59, 8.43], [-12.96, 0.46, 9.16], [-12.07, 1.86, 9.65], [-13.06, 3.27, 10.01], [-11.03, 1.38, 10.96], [-10.41, 4.26, 11.32], [-13.68, 3.77, 11.57], [-11.22, 0.0, 12.02], [-12.88, 5.16, 12.25], [-13.49, 2.37, 12.6], [-10.59, 0.49, 13.57], [-14.52, 1.88, 13.92], [-10.59, 3.28, 14.27], [-13.49, 1.4, 15.24], [-12.88, 4.26, 15.59], [-11.22, 3.77, 15.83], [-13.68, 0.0, 16.28], [-10.41, 5.16, 16.52], [-11.02, 2.37, 16.87], [-13.06, 0.49, 17.84], [-12.06, 1.88, 18.19], [-13.06, 3.28, 18.54], [-11.02, 1.4, 19.51], [-10.41, 4.26, 19.86], [-13.68, 3.77, 20.09], [-11.22, 0.0, 20.55], [-12.88, 5.16, 20.78], [-13.49, 2.37, 21.14], [-10.7, 0.59, 22.13], [-14.62, 1.97, 22.48], [-10.38, 3.62, 22.26], [-13.87, 1.54, 24.05], [-12.91, 4.67, 23.52], [-11.27, 4.19, 23.6], [-13.75, 5.61, 24.72], [-10.47, 5.18, 24.78], [-11.38, 2.51, 24.21], [-12.56, 0.8, 26.25], [-11.75, 2.39, 25.87], [-13.01, 3.54, 26.26], [-13.84, 0.84, 47.16], [-12.32, 3.54, 46.58], [-13.57, 2.49, 47.04], [-12.95, 5.2, 46.66], [-10.84, 3.02, 46.85], [-8.03, 0.95, 46.59], [-8.52, 3.87, 46.24], [-7.6, 2.55, 45.99], [-8.4, 5.34, 45.48], [-12.95, 5.32, 44.84], [-10.12, 3.56, 45.44], [-9.91, 5.24, 44.75], [-12.23, 3.79, 44.7], [-7.13, 2.49, 44.33], [-7.15, 5.37, 44.3], [-12.19, 1.06, 44.31], [-9.79, 2.37, 44.15], [-10.56, 0.85, 43.82], [-12.92, 2.52, 43.79], [-8.38, 2.55, 43.2], [-7.44, 5.37, 42.64], [-8.24, 1.16, 42.18], [-8.33, 3.95, 42.2], [-10.78, 0.57, 42.11], [-12.86, 2.47, 42.05], [-13.38, 5.26, 41.73], [-12.31, 0.93, 41.44], [-9.48, 0.92, 41.04], [-13.17, 3.74, 40.92], [-8.62, 3.75, 40.51], [-9.69, 2.44, 40.22], [-9.16, 5.29, 39.91], [-7.08, 3.39, 39.85], [-12.0, 1.14, 39.74], [-11.94, 3.98, 39.73], [-11.11, 2.55, 39.27], [-12.06, 5.4, 38.75], [-9.23, 5.4, 38.18], [-14.26, 3.71, 38.16], [-13.53, 5.25, 37.89], [-8.47, 3.96, 37.61], [-10.82, 2.57, 37.58], [-10.82, 5.39, 37.58], [-8.47, 1.13, 37.55], [-13.53, 2.42, 37.27], [-14.26, 0.88, 37.0], [-9.23, 2.57, 36.98], [-12.06, 2.57, 36.41], [-11.11, 5.38, 35.89], [-11.94, 1.15, 35.43], [-11.99, 3.96, 35.41], [-14.47, 0.57, 35.31], [-9.16, 2.47, 35.25], [-9.69, 5.26, 34.93], [-8.62, 0.93, 34.64], [-13.18, 0.92, 34.24], [-9.48, 3.74, 34.12], [-12.31, 3.75, 33.72], [-13.38, 2.44, 33.43], [-12.87, 5.28, 33.12], [-10.77, 3.39, 33.06], [-8.31, 1.15, 32.95], [-8.24, 4.0, 32.95], [-7.42, 2.56, 32.5], [-8.33, 5.4, 31.94], [-12.93, 5.34, 31.38], [-10.55, 3.7, 31.36], [-9.78, 5.22, 31.06], [-12.17, 3.89, 30.84], [-14.49, 2.49, 30.81], [-14.53, 5.36, 30.81], [-12.08, 1.05, 30.79], [-9.85, 2.46, 30.4], [-10.5, 0.85, 30.16], [-12.9, 2.45, 30.27], [-8.32, 2.67, 29.63], [-7.35, 5.48, 29.09], [-8.28, 1.21, 28.76], [-7.97, 3.95, 28.57], [-10.81, 0.41, 28.46], [-12.91, 2.27, 28.54], [-13.37, 5.12, 28.38], [-12.4, 0.72, 27.97], [-13.7, 3.59, 27.76], [-6.45, 0.84, 47.16], [-4.93, 3.54, 46.58], [-6.18, 2.49, 47.04], [-5.56, 5.2, 46.66], [-3.45, 3.02, 46.85], [-0.64, 0.95, 46.59], [-1.12, 3.87, 46.24], [-0.21, 2.55, 45.99], [-1.0, 5.34, 45.48], [-5.56, 5.32, 44.84], [-2.73, 3.56, 45.44], [-2.52, 5.24, 44.75], [-4.84, 3.79, 44.7], [-14.52, 2.49, 44.33], [-14.54, 5.37, 44.3], [-4.79, 1.06, 44.31], [-2.4, 2.37, 44.15], [-3.17, 0.85, 43.82], [-5.53, 2.52, 43.79], [-0.99, 2.55, 43.2], [-0.05, 5.37, 42.64], [-0.85, 1.16, 42.18], [-0.94, 3.95, 42.2], [-3.39, 0.57, 42.11], [-5.47, 2.47, 42.05], [-5.99, 5.26, 41.73], [-4.92, 0.93, 41.44], [-2.09, 0.92, 41.04], [-5.78, 3.74, 40.92], [-1.23, 3.75, 40.51], [-2.3, 2.44, 40.22], [-1.77, 5.29, 39.91], [-14.47, 3.39, 39.85], [-4.6, 1.14, 39.74], [-4.55, 3.98, 39.73], [-3.72, 2.55, 39.27], [-4.67, 5.4, 38.75], [-1.84, 5.4, 38.18], [-6.87, 3.71, 38.16], [-6.14, 5.25, 37.89], [-1.08, 3.96, 37.61], [-3.43, 2.57, 37.58], [-3.43, 5.39, 37.58], [-1.08, 1.13, 37.55], [-6.14, 2.42, 37.27], [-6.87, 0.88, 37.0], [-1.84, 2.57, 36.98], [-4.67, 2.57, 36.41], [-3.72, 5.38, 35.89], [-4.55, 1.15, 35.43], [-4.6, 3.96, 35.41], [-7.08, 0.57, 35.31], [-1.77, 2.47, 35.25], [-2.3, 5.26, 34.93], [-1.23, 0.93, 34.64], [-5.78, 0.92, 34.24], [-2.09, 3.74, 34.12], [-4.92, 3.75, 33.72], [-5.99, 2.44, 33.43], [-5.47, 5.29, 33.13], [-3.38, 3.41, 33.04], [-0.92, 1.14, 32.96], [-0.86, 3.98, 32.94], [-0.04, 2.55, 32.48], [-0.98, 5.4, 31.96], [-5.48, 5.42, 31.39], [-3.15, 3.74, 31.34], [-2.42, 5.28, 31.05], [-4.76, 3.98, 30.79], [-7.12, 2.6, 30.84], [-7.07, 5.47, 30.8], [-4.73, 1.2, 30.84], [-2.37, 2.49, 30.45], [-3.15, 0.96, 30.18], [-5.54, 2.58, 30.2], [-0.91, 2.49, 29.56], [-0.12, 5.32, 29.12], [-0.87, 1.08, 28.56], [-0.55, 3.76, 28.47], [-3.45, 0.8, 28.54], [-5.61, 2.49, 28.47], [-5.99, 5.36, 28.02], [-4.94, 1.05, 27.73], [-6.47, 3.72, 27.62]], "relaxed_positions_A": [[-8.57, 1.76, 6.6], [-7.98, 4.44, 7.0], [-6.49, 4.08, 7.74], [-8.73, 0.38, 7.48], [-5.45, 5.41, 7.85], [-6.06, 2.59, 8.43], [-8.03, 0.46, 9.16], [-7.14, 1.86, 9.65], [-8.13, 3.27, 10.01], [-6.1, 1.38, 10.96], [-5.48, 4.26, 11.32], [-8.76, 3.77, 11.57], [-6.29, 0.0, 12.02], [-7.95, 5.16, 12.25], [-8.56, 2.37, 12.6], [-5.66, 0.49, 13.57], [-9.59, 1.88, 13.92], [-5.66, 3.28, 14.27], [-8.56, 1.4, 15.24], [-7.95, 4.26, 15.59], [-6.29, 3.77, 15.83], [-8.75, 0.0, 16.28], [-5.49, 5.16, 16.52], [-6.1, 2.37, 16.87], [-8.13, 0.49, 17.84], [-7.13, 1.88, 18.19], [-8.13, 3.28, 18.54], [-6.1, 1.4, 19.51], [-5.49, 4.26, 19.86], [-8.75, 3.77, 20.09], [-6.29, 0.0, 20.55], [-7.95, 5.16, 20.78], [-8.56, 2.37, 21.14], [-5.55, 0.39, 22.06], [-9.64, 1.99, 22.42], [-5.75, 2.83, 23.17], [-8.65, 1.51, 23.77], [-7.91, 4.32, 23.85], [-6.33, 3.8, 24.47], [-8.77, 5.63, 24.58], [-5.5, 5.26, 24.8], [-6.68, 3.18, 26.09], [-8.39, 0.22, 26.25], [-9.42, 1.01, 27.41], [-10.2, 2.44, 26.67], [-3.64, 1.76, 6.6], [-3.05, 4.44, 7.0], [-1.57, 4.08, 7.74], [-3.81, 0.38, 7.48], [-0.53, 5.41, 7.85], [-1.14, 2.59, 8.43], [-3.1, 0.46, 9.16], [-2.22, 1.86, 9.65], [-3.2, 3.27, 10.01], [-1.17, 1.38, 10.96], [-0.55, 4.26, 11.32], [-3.83, 3.77, 11.57], [-1.36, 0.0, 12.02], [-3.02, 5.16, 12.25], [-3.63, 2.37, 12.6], [-0.74, 0.49, 13.57], [-4.66, 1.88, 13.92], [-0.74, 3.28, 14.27], [-3.63, 1.4, 15.24], [-3.02, 4.26, 15.59], [-1.36, 3.77, 15.83], [-3.83, 0.0, 16.28], [-0.56, 5.16, 16.52], [-1.17, 2.37, 16.87], [-3.2, 0.49, 17.84], [-2.2, 1.88, 18.19], [-3.2, 3.28, 18.54], [-1.17, 1.4, 19.51], [-0.56, 4.26, 19.86], [-3.83, 3.77, 20.09], [-1.36, 0.0, 20.55], [-3.02, 5.16, 20.78], [-3.63, 2.37, 21.14], [-0.67, 0.5, 22.07], [-4.53, 1.75, 22.53], [-0.86, 3.23, 23.15], [-3.36, 1.18, 23.68], [-3.13, 4.11, 24.23], [-1.57, 3.59, 24.78], [-3.79, 0.03, 24.98], [-0.29, 4.8, 25.39], [-1.47, 2.33, 26.04], [-2.48, 5.36, 26.2], [-2.13, 1.1, 27.21], [-4.42, 1.36, 26.19], [-13.5, 1.76, 6.6], [-12.9, 4.44, 7.0], [-11.42, 4.08, 7.74], [-13.66, 0.38, 7.48], [-10.38, 5.41, 7.85], [-10.99, 2.59, 8.43], [-12.96, 0.46, 9.16], [-12.07, 1.86, 9.65], [-13.06, 3.27, 10.01], [-11.03, 1.38, 10.96], [-10.41, 4.26, 11.32], [-13.68, 3.77, 11.57], [-11.22, 0.0, 12.02], [-12.88, 5.16, 12.25], [-13.49, 2.37, 12.6], [-10.59, 0.49, 13.57], [-14.52, 1.88, 13.92], [-10.59, 3.28, 14.27], [-13.49, 1.4, 15.24], [-12.88, 4.26, 15.59], [-11.22, 3.77, 15.83], [-13.68, 0.0, 16.28], [-10.41, 5.16, 16.52], [-11.02, 2.37, 16.87], [-13.06, 0.49, 17.84], [-12.06, 1.88, 18.19], [-13.06, 3.28, 18.54], [-11.02, 1.4, 19.51], [-10.41, 4.26, 19.86], [-13.68, 3.77, 20.09], [-11.22, 0.0, 20.55], [-12.88, 5.16, 20.78], [-13.49, 2.37, 21.14], [-10.7, 0.6, 22.12], [-14.62, 1.98, 22.5], [-10.39, 3.61, 22.27], [-13.83, 1.53, 24.04], [-12.92, 4.65, 23.54], [-11.27, 4.17, 23.62], [-13.73, 5.61, 24.74], [-10.48, 5.18, 24.77], [-11.34, 2.49, 24.21], [-12.54, 0.77, 26.23], [-11.73, 2.35, 25.86], [-13.0, 3.5, 26.25], [-13.81, 0.82, 47.18], [-12.29, 3.52, 46.59], [-13.54, 2.47, 47.05], [-12.92, 5.18, 46.67], [-10.81, 3.0, 46.86], [-8.01, 0.93, 46.6], [-8.49, 3.84, 46.25], [-7.58, 2.53, 46.0], [-8.37, 5.32, 45.49], [-12.92, 5.3, 44.86], [-10.09, 3.54, 45.46], [-9.88, 5.22, 44.76], [-12.2, 3.77, 44.72], [-7.1, 2.47, 44.34], [-7.12, 5.35, 44.31], [-12.16, 1.04, 44.32], [-9.77, 2.35, 44.16], [-10.53, 0.83, 43.83], [-12.89, 2.5, 43.8], [-8.36, 2.52, 43.21], [-7.42, 5.35, 42.65], [-8.21, 1.13, 42.2], [-8.3, 3.93, 42.22], [-10.75, 0.54, 42.12], [-12.83, 2.45, 42.06], [-13.36, 5.24, 41.74], [-12.28, 0.9, 41.45], [-9.45, 0.9, 41.05], [-13.15, 3.72, 40.93], [-8.59, 3.73, 40.53], [-9.66, 2.42, 40.24], [-9.14, 5.27, 39.92], [-7.05, 3.37, 39.86], [-11.97, 1.12, 39.76], [-11.91, 3.96, 39.74], [-11.08, 2.53, 39.29], [-12.03, 5.37, 38.76], [-9.2, 5.37, 38.19], [-14.24, 3.68, 38.18], [-13.5, 5.23, 37.9], [-8.44, 3.94, 37.62], [-10.79, 2.55, 37.59], [-10.79, 5.37, 37.59], [-8.44, 1.11, 37.56], [-13.5, 2.4, 37.29], [-14.24, 0.86, 37.01], [-9.2, 2.55, 36.99], [-12.03, 2.55, 36.43], [-11.09, 5.36, 35.9], [-11.91, 1.13, 35.44], [-11.96, 3.94, 35.43], [-14.44, 0.54, 35.32], [-9.13, 2.45, 35.26], [-9.66, 5.24, 34.95], [-8.59, 0.9, 34.66], [-13.15, 0.9, 34.25], [-9.45, 3.72, 34.13], [-12.28, 3.73, 33.73], [-13.35, 2.42, 33.44], [-12.84, 5.27, 33.12], [-10.74, 3.38, 33.06], [-8.29, 1.12, 32.96], [-8.21, 3.97, 32.96], [-7.39, 2.54, 32.51], [-8.3, 5.38, 31.95], [-12.9, 5.31, 31.39], [-10.53, 3.68, 31.37], [-9.75, 5.19, 31.04], [-12.14, 3.87, 30.84], [-14.47, 2.46, 30.82], [-14.5, 5.34, 30.81], [-12.06, 1.02, 30.77], [-9.82, 2.43, 30.41], [-10.47, 0.82, 30.15], [-12.87, 2.44, 30.28], [-8.3, 2.65, 29.64], [-7.32, 5.46, 29.09], [-8.25, 1.2, 28.75], [-7.95, 3.94, 28.56], [-10.77, 0.4, 28.45], [-12.89, 2.25, 28.53], [-13.35, 5.1, 28.35], [-12.37, 0.7, 27.97], [-13.69, 3.55, 27.76], [-6.42, 0.82, 47.18], [-4.9, 3.52, 46.59], [-6.15, 2.47, 47.05], [-5.53, 5.18, 46.67], [-3.42, 3.0, 46.86], [-0.61, 0.93, 46.6], [-1.1, 3.84, 46.25], [-0.18, 2.53, 46.0], [-0.98, 5.32, 45.49], [-5.53, 5.3, 44.86], [-2.7, 3.54, 45.46], [-2.49, 5.22, 44.76], [-4.81, 3.77, 44.72], [-14.49, 2.47, 44.34], [-14.51, 5.35, 44.31], [-4.77, 1.04, 44.32], [-2.37, 2.35, 44.16], [-3.14, 0.83, 43.83], [-5.5, 2.5, 43.8], [-0.96, 2.52, 43.21], [-0.02, 5.35, 42.65], [-0.82, 1.13, 42.2], [-0.91, 3.93, 42.22], [-3.36, 0.54, 42.12], [-5.44, 2.45, 42.06], [-5.97, 5.24, 41.74], [-4.89, 0.9, 41.45], [-2.06, 0.9, 41.05], [-5.75, 3.72, 40.93], [-1.2, 3.73, 40.53], [-2.27, 2.42, 40.24], [-1.74, 5.27, 39.92], [-14.44, 3.37, 39.86], [-4.58, 1.12, 39.76], [-4.52, 3.96, 39.74], [-3.69, 2.53, 39.29], [-4.64, 5.37, 38.76], [-1.81, 5.37, 38.19], [-6.84, 3.68, 38.18], [-6.11, 5.23, 37.9], [-1.05, 3.94, 37.62], [-3.4, 2.55, 37.59], [-3.4, 5.37, 37.59], [-1.05, 1.11, 37.56], [-6.11, 2.4, 37.29], [-6.84, 0.86, 37.01], [-1.81, 2.55, 36.99], [-4.64, 2.55, 36.43], [-3.69, 5.36, 35.9], [-4.52, 1.13, 35.44], [-4.57, 3.94, 35.43], [-7.05, 0.54, 35.32], [-1.74, 2.45, 35.26], [-2.27, 5.24, 34.95], [-1.2, 0.9, 34.66], [-5.76, 0.9, 34.25], [-2.06, 3.72, 34.13], [-4.89, 3.73, 33.73], [-5.96, 2.42, 33.44], [-5.43, 5.28, 33.13], [-3.35, 3.4, 33.04], [-0.9, 1.12, 32.97], [-0.83, 3.96, 32.94], [-0.01, 2.53, 32.5], [-0.96, 5.38, 31.96], [-5.46, 5.4, 31.39], [-3.13, 3.72, 31.35], [-2.39, 5.27, 31.02], [-4.72, 3.96, 30.79], [-7.09, 2.59, 30.84], [-7.05, 5.44, 30.8], [-4.71, 1.16, 30.79], [-2.35, 2.46, 30.46], [-3.14, 0.94, 30.16], [-5.51, 2.56, 30.19], [-0.88, 2.46, 29.58], [-0.09, 5.28, 29.13], [-0.84, 1.04, 28.59], [-0.53, 3.72, 28.48], [-3.41, 0.85, 28.48], [-5.6, 2.48, 28.46], [-5.97, 5.34, 28.01], [-4.93, 1.04, 27.71], [-6.46, 3.7, 27.61]], "largest_force_eV_per_A": 0.075}, "notes_on_the_results": {"warnings": ["Alone, the slab of GeO₂ has states deep in its gap, as a face that isn't fully reconstructed does. Its bare levels, the dipole and the work may therefore be far from a real surface's, and so may the line-up where the crystals hardly bond.", "Alone, the slab of Si₃N₄ has states deep in its gap, as a face that isn't fully reconstructed does. Its bare levels, the dipole and the work may therefore be far from a real surface's, and so may the line-up where the crystals hardly bond.", "The joined cell has rearranged, moving an atom of Ge in GeO₂ by 2.5 Å, and another search could end elsewhere.", "The crystals have begun to react or mix, and the values include that. These atoms have lost at least half of their shortest bonds to their own crystal, and are bonded to the other: 1 O of GeO₂ (from Ge to Si).", "Alone, the slab of GeO₂ has rearranged, moving an atom of Ge by 1.6 Å. Its bare levels are that slab's, and the work is measured against it.", "The comparison with measurements ranked the pairs of endings by their works of separation less the learned potential's costs of cutting their faces, and wasn't repeated with this ranking."], "why_null": "Values of other_endings that aren't known to be sound are left out."}, "run_times": ["structure search with the learned potential PET-MAD and D3 (303 atoms): 1,944 s on 16 vCPUs (AMD EPYC).", "r²SCAN+rVV10 potentials and edges of a bulk crystal in our DFT code, 2 runs (9 to 28 atoms): 4 to 8 s each on 16 vCPUs (AMD EPYC).", "HSE06 band edges of a bulk crystal in our DFT code, 2 runs (9 to 28 atoms): 9 to 12 s each on 16 vCPUs (AMD EPYC).", "r²SCAN+rVV10 relaxation of a slab in our DFT code, 7 runs (135 to 303 atoms): 161 to 1,373 s each on 16 vCPUs (AMD EPYC).", "r²SCAN+rVV10 single point of a slab in our DFT code, 7 runs (135 to 303 atoms): 61 to 385 s each on 16 vCPUs (AMD EPYC, Intel Xeon).", "r²SCAN+rVV10 single points of two or three slabs that differ in their far faces, for the ranking, in our DFT code, 2 runs (45 to 112 atoms): 105 to 182 s each on 16 vCPUs (Intel Xeon).", "HSE06 band edges of GeO₂, at listed points and over the zone, in our DFT code (9 atoms): 12 s on 16 vCPUs (Intel Xeon).", "HSE06 band edges of Si₃N₄, at listed points and over the zone, in our DFT code (28 atoms): 23 s on 16 vCPUs (AMD EPYC)."]}